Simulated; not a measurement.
{"material": "Pm-3m VTc(110) on Pnma Sb₂S₃(101)", "family": "metals on semiconductors and insulators", "design": {"substrate": "Sb2S3", "film": "VTc", "fit": 1}, "method": "One abrupt interface between two stoichiometric slabs in vacuum, at 0 K, with the film strained to the substrate. Indices are on the axes of each space group's standard setting. Each crystal was relaxed beforehand in r²SCAN+rVV10 in VASP. The learned potential PET-MAD ranked its faces and endings, and with D3 chose the arrangement, and but for magnetic metals and some other magnets set the film's thinning and inner displacements and each slab's far face, which DFT holds as they are. r²SCAN+rVV10 in our DFT code (PAW, 480 eV, dipole correction) relaxed up to 6 Å on each side of the interface, and the same atoms of each slab alone, for up to three pairs of endings. The values are those of the pair with the highest work of separation less the cost of its two cuts, which is the potential's less what the bare slabs gain in DFT. Band edges are those of the unstrained bulk crystals in HSE06, plus any spin–orbit shift from r²SCAN in VASP, lined up by the atoms' potentials in each slab's middle, and followed to the interface along any field there.", "check_against_measurements": {"summary": "The barriers were compared with published measurements on 249 pairs, whatever face was measured and with a pair's two barriers related by its measured gap, and were 0.45 eV off for electrons and 0.53 for holes (root mean square), with the largest misses on wide gaps. Their differences between two substrates under one metal beat predicting none, though for electrons only narrowly without the gaps of over 5 eV, but those between two metals on one substrate didn't: they were 0.44 eV off against 0.38, though 70% of those measured at 0.2 eV or more had the right sign. The works were compared with those of 62 pairs, mostly from liquid drops on ceramics or glass and then raised by 28% (the median by which the solid metals' calculated surface energies exceed their liquids' measured surface tensions), and were 0.76 J/m² too high on average, most of all on nitrides, SiC and diamond, and their differences were worse than predicting none (1.04 against 0.54 J/m²). The dipole is unchecked. Where two metals' barriers were calculated to differ by 0.65 eV or more, the measured difference was typically a third of that, so a ranking of metals is the calculation's, and may not hold in real contacts. The 25 electron barriers that were calculated at 0.6 eV or less, with 1.5 eV or more for holes, were 0.5 eV too low on average. About a fifth of the library was added after this comparison: most of its magnets, ordered alloys and semimetals, every crystal of over 24 atoms, and those with Pr, Nd or a noble gas. Eleven electron barriers with those metals, seven of them Cr's, were then 0.77 eV off, or 0.43 without Cr on BN, which was 2.2 eV too low. Three more were stopped unfinished.", "properties": {"electron barrier": {"bar": "missed, with an error in a change of substrate of 0.63 eV, against a bar of 0.40 and 1.31 for predicting no change", "least_change_taken_as_resolved": "0.65 eV"}, "hole barrier": {"bar": "missed, with an error in a change of substrate of 0.80 eV, against a bar of 0.40 and 1.71 for predicting no change", "least_change_taken_as_resolved": "0.8 eV"}}, "failed": {"a barrier's change between two metals on one substrate": "an error of 0.44 eV, against a bar of 0.40 and 0.38 for predicting no change", "work of separation": "an error in a change of 1.04 J/m², against a bar of 0.45 and 0.54 for predicting no change"}}, "known_limit": "Against measurements of liquid metals on crystals with a gap, this method's works of separation did worse than predicting no change. They are those of ideal, clean faces, and can be many times the measured ones, above all on diamond, SiC and nitrides.", "warnings": ["Nothing tests how far the two crystals would react in time, or whether this interface could be grown. Other faces, endings or oxygen contents can give very different values."], "caution": "Some of these results are doubtful; see the notes after them.", "substrate": {"formula": "Sb2S3", "space_group": "Pnma", "lattice_lengths_A": [11.443, 3.839, 11.22], "face": "(101)", "cells_in_the_ending": 1, "outer_planes_before_relaxing": "S, S at 1.3 Å, Sb at 1.7 Å, SbS at 2.1 Å", "on_the_relaxed_bare_face": "each element's outermost atom lies at a depth of 0.0 Å for S and 1.6 Å for Sb", "hse06_gap_eV": 1.78, "r2scan_rvv10_gap_without_spin_orbit_coupling_eV": 1.47, "spin_orbit_coupling_included": true, "bare_ionisation_energy_eV": 6.26, "bare_electron_affinity_eV": 4.47}, "film": {"formula": "VTc", "space_group": "Pm-3m", "lattice_lengths_A": [3.003, 3.003, 3.003], "face": "(110)", "cells_in_the_ending": 1, "outer_planes_before_relaxing": "VTc, VTc at 2.1 Å", "on_the_relaxed_bare_face": "each element's outermost atom lies at a depth of 0.0 Å for Tc and 0.0 Å for V", "note": "The lattice lengths are the unstrained crystal's, and the bare levels the strained film's.", "bare_work_function_eV": 4.64}, "fit": "9 cells of VTc(110) on 2 of Sb₂S₃(101), with [1-1-2] along [010], in 123.0 Å² and 228 atoms; the film is strained by +4.4% and +2.7% in the plane and −2.6% along its normal", "values": {"electron_barrier_eV": 1.01, "hole_barrier_eV": 0.78, "work_of_separation_J_per_m2": 2.95, "shortest_distance_across_A": 2.29, "interface_dipole_eV": -0.84}, "standard_errors": {}, "definitions": {"electron_barrier_eV": "The substrate's conduction edge less the Fermi level.", "hole_barrier_eV": "The Fermi level less the substrate's valence edge.", "work_of_separation_J_per_m2": "The energy to part the interface into two relaxed slabs, with the film still strained.", "shortest_distance_across_A": "The shortest distance between an atom of the substrate and one of the film.", "interface_dipole_eV": "How far joining raises the film's levels against the substrate's, from where a common vacuum level puts them."}, "search": ["the learned potential PET-MAD, with D3's dispersion, relaxed 32 placings, and has a work of separation of 2.89 J/m² for this one", "Sb₂S₃ ends, before relaxing and in one cell of its face, in S, S at 1.3 Å, Sb at 1.7 Å, SbS at 2.1 Å", "VTc ends, before relaxing and in one cell of its face, in VTc, VTc at 2.1 Å"], "other_endings": [], "bonding": "shortest distance across 2.29 Å (V–S, the film's atom first); contacts within 1.17 times their covalent radii and 0.7 Å of both atoms' shortest: V–S 9.8 per nm² at 2.29–2.44 Å, Tc–S 7.3 per nm² at 2.30–2.78 Å, Tc–Sb 5.7 per nm² at 2.68–3.02 Å, V–Sb 4.9 per nm² at 2.69–2.91 Å", "structure": {"cell_A": [[7.678, 0.0, 0.0], [0.0, 16.026, 0.0], [0.0, 0.0, 50.4]], "symbols": "S S Sb S Sb Sb S Sb S S S S Sb S Sb Sb S Sb S S S S Sb S Sb Sb S Sb S S S S Sb S Sb Sb S Sb S S S S Sb S Sb Sb S Sb S S S S Sb S Sb Sb S Sb S S S S Sb S Sb Sb S Sb S S S S Sb S Sb Sb S Sb S S S S Sb S Sb Sb S Sb S S S S Sb S Sb Sb S Sb S S S S Sb S Sb Sb S Sb S S S S Sb S Sb Sb S Sb S S V Tc V Tc V Tc V Tc V Tc V Tc V Tc V Tc V Tc V Tc V Tc V Tc V Tc V Tc V Tc V Tc V Tc V Tc V Tc V Tc V Tc V Tc V Tc V Tc V Tc V Tc V Tc V Tc V Tc V Tc V Tc V Tc V Tc V Tc V Tc V Tc V Tc V Tc V Tc V Tc V Tc V Tc V Tc V Tc V Tc V Tc V Tc V Tc V Tc V Tc V Tc V Tc V Tc V Tc", "substrate_atoms": 120, "positions_from_the_learned_potential_A": [[2.88, 14.32, 7.07], [0.96, 11.51, 8.38], [0.96, 14.0, 8.64], [0.95, 8.05, 8.78], [2.87, 6.46, 9.14], [2.89, 10.73, 10.08], [0.96, 4.13, 10.15], [2.88, 2.11, 10.64], [2.88, 12.97, 11.04], [0.96, 0.45, 11.42], [2.87, 6.79, 11.6], [0.96, 10.22, 12.16], [0.95, 5.09, 12.42], [2.88, 3.07, 12.89], [0.96, 12.54, 12.99], [0.96, 0.81, 13.93], [2.88, 15.17, 14.07], [2.88, 9.3, 14.39], [2.88, 11.8, 14.72], [2.88, 6.21, 15.04], [0.96, 9.19, 16.06], [0.96, 3.59, 16.39], [0.96, 6.1, 16.71], [0.96, 0.22, 17.03], [2.88, 14.58, 17.17], [2.88, 2.83, 18.1], [0.96, 12.33, 18.18], [2.88, 10.3, 18.65], [2.88, 5.14, 18.98], [0.96, 8.61, 19.44], [2.88, 14.96, 19.67], [0.96, 2.4, 20.13], [0.96, 13.26, 20.47], [2.88, 11.23, 20.94], [0.96, 4.71, 21.02], [0.96, 8.98, 21.94], [2.88, 7.32, 22.08], [2.88, 1.44, 22.4], [2.88, 3.95, 22.73], [2.88, 14.38, 23.06], [0.96, 1.33, 24.07], [0.96, 11.76, 24.4], [0.96, 14.27, 24.72], [0.96, 8.39, 25.05], [2.88, 6.73, 25.18], [2.35, 10.42, 26.0], [0.98, 4.76, 26.04], [2.87, 2.09, 26.88], [2.77, 13.43, 27.31], [0.94, 0.76, 27.82], [2.88, 7.32, 27.64], [0.95, 10.33, 28.12], [0.99, 5.6, 28.33], [2.94, 3.64, 28.79], [0.84, 12.66, 28.71], [0.93, 2.66, 31.16], [1.25, 13.93, 31.64], [3.61, 9.0, 31.01], [3.83, 12.11, 31.61], [0.76, 7.72, 31.38], [6.72, 14.32, 7.07], [4.8, 11.51, 8.38], [4.8, 14.0, 8.64], [4.79, 8.05, 8.78], [6.71, 6.46, 9.14], [6.73, 10.73, 10.08], [4.8, 4.13, 10.15], [6.72, 2.11, 10.64], [6.72, 12.97, 11.04], [4.8, 0.45, 11.42], [6.71, 6.79, 11.6], [4.8, 10.22, 12.16], [4.79, 5.09, 12.42], [6.72, 3.07, 12.89], [4.79, 12.54, 12.99], [4.8, 0.81, 13.93], [6.72, 15.17, 14.07], [6.72, 9.3, 14.39], [6.72, 11.8, 14.72], [6.72, 6.21, 15.04], [4.8, 9.19, 16.06], [4.8, 3.59, 16.39], [4.8, 6.1, 16.71], [4.8, 0.22, 17.03], [6.72, 14.58, 17.17], [6.72, 2.83, 18.1], [4.8, 12.33, 18.18], [6.72, 10.3, 18.65], [6.72, 5.14, 18.98], [4.8, 8.61, 19.44], [6.72, 14.96, 19.67], [4.8, 2.4, 20.13], [4.8, 13.26, 20.47], [6.72, 11.23, 20.94], [4.8, 4.71, 21.02], [4.8, 8.98, 21.94], [6.72, 7.32, 22.08], [6.72, 1.44, 22.4], [6.72, 3.95, 22.73], [6.72, 14.38, 23.06], [4.8, 1.33, 24.07], [4.8, 11.76, 24.4], [4.8, 14.27, 24.72], [4.8, 8.39, 25.05], [6.72, 6.73, 25.18], [6.25, 10.67, 26.05], [4.86, 4.78, 25.87], [6.72, 2.15, 26.91], [6.67, 13.23, 27.01], [4.81, 0.68, 27.71], [6.73, 7.29, 27.62], [4.76, 10.52, 28.15], [4.84, 5.46, 28.22], [6.64, 3.63, 28.86], [4.74, 12.84, 28.77], [3.56, 1.29, 31.1], [6.09, 15.38, 31.6], [5.9, 6.88, 31.02], [6.87, 10.76, 31.4], [3.29, 5.66, 31.48], [1.11, 0.27, 43.33], [6.22, 15.41, 43.33], [7.5, 14.52, 41.41], [7.5, 1.16, 41.37], [1.1, 0.27, 39.31], [6.22, 15.41, 39.31], [7.49, 14.5, 37.3], [7.48, 1.16, 37.3], [1.07, 0.26, 35.24], [6.19, 15.41, 35.3], [7.47, 14.58, 33.28], [7.41, 1.13, 33.2], [3.67, 14.52, 43.33], [1.11, 13.63, 43.33], [2.38, 12.74, 41.41], [2.38, 15.41, 41.37], [3.66, 14.52, 39.31], [1.1, 13.63, 39.31], [2.4, 12.72, 37.28], [2.38, 15.41, 37.31], [3.66, 14.52, 35.21], [1.11, 13.66, 35.31], [2.4, 12.8, 33.28], [2.38, 15.45, 33.22], [6.22, 2.05, 43.33], [3.66, 1.17, 43.33], [4.94, 0.27, 41.41], [4.94, 2.94, 41.37], [6.22, 2.05, 39.31], [3.66, 1.16, 39.31], [4.93, 0.27, 37.3], [4.93, 2.95, 37.3], [6.18, 2.05, 35.2], [3.62, 1.16, 35.32], [4.86, 0.3, 33.29], [4.87, 2.9, 33.24], [1.11, 5.61, 43.33], [6.22, 4.73, 43.33], [7.5, 3.83, 41.41], [7.5, 6.51, 41.37], [1.1, 5.62, 39.31], [6.22, 4.72, 39.31], [7.48, 3.85, 37.29], [7.51, 6.52, 37.25], [1.12, 5.62, 35.17], [6.2, 4.71, 35.25], [7.4, 3.84, 33.26], [7.47, 6.45, 33.21], [3.67, 3.83, 43.33], [1.11, 2.95, 43.33], [2.38, 2.05, 41.41], [2.38, 4.72, 41.37], [3.66, 3.83, 39.31], [1.1, 2.94, 39.31], [2.36, 2.06, 37.3], [2.38, 4.74, 37.27], [3.64, 3.83, 35.2], [1.02, 2.93, 35.29], [2.32, 2.01, 33.36], [2.25, 4.57, 33.22], [6.22, 7.39, 43.33], [3.66, 6.51, 43.33], [4.94, 5.62, 41.41], [4.94, 8.29, 41.37], [6.22, 7.4, 39.31], [3.66, 6.5, 39.31], [4.93, 5.63, 37.26], [4.95, 8.29, 37.25], [6.29, 7.38, 35.17], [3.66, 6.5, 35.17], [4.9, 5.53, 33.18], [5.01, 8.3, 33.21], [1.11, 10.96, 43.33], [6.22, 10.07, 43.33], [7.5, 9.18, 41.41], [7.5, 11.85, 41.37], [1.1, 10.96, 39.31], [6.22, 10.07, 39.31], [7.51, 9.17, 37.24], [7.51, 11.83, 37.27], [1.11, 10.97, 35.18], [6.28, 10.08, 35.17], [7.63, 9.21, 32.98], [7.66, 11.99, 33.2], [3.67, 9.18, 43.33], [1.11, 8.29, 43.33], [2.38, 7.4, 41.41], [2.38, 10.07, 41.37], [3.66, 9.18, 39.31], [1.1, 8.29, 39.31], [2.39, 7.41, 37.24], [2.4, 10.06, 37.26], [3.66, 9.21, 35.14], [1.15, 8.31, 35.15], [2.43, 7.33, 32.98], [2.51, 10.18, 33.17], [6.22, 12.74, 43.33], [3.66, 11.85, 43.33], [4.94, 10.96, 41.41], [4.94, 13.63, 41.37], [6.22, 12.74, 39.31], [3.66, 11.85, 39.31], [4.96, 10.94, 37.25], [4.95, 13.61, 37.29], [6.21, 12.73, 35.16], [3.71, 11.85, 35.23], [5.13, 10.81, 33.02], [4.96, 13.69, 33.18]], "relaxed_positions_A": [[2.88, 14.32, 7.07], [0.96, 11.51, 8.38], [0.96, 14.0, 8.64], [0.95, 8.05, 8.78], [2.87, 6.46, 9.14], [2.89, 10.73, 10.08], [0.96, 4.13, 10.15], [2.88, 2.11, 10.64], [2.88, 12.97, 11.04], [0.96, 0.45, 11.42], [2.87, 6.79, 11.6], [0.96, 10.22, 12.16], [0.95, 5.09, 12.42], [2.88, 3.07, 12.89], [0.96, 12.54, 12.99], [0.96, 0.81, 13.93], [2.88, 15.17, 14.07], [2.88, 9.3, 14.39], [2.88, 11.8, 14.72], [2.88, 6.21, 15.04], [0.96, 9.19, 16.06], [0.96, 3.59, 16.39], [0.96, 6.1, 16.71], [0.96, 0.22, 17.03], [2.88, 14.58, 17.17], [2.88, 2.83, 18.1], [0.96, 12.33, 18.18], [2.88, 10.3, 18.65], [2.88, 5.14, 18.98], [0.96, 8.61, 19.44], [2.88, 14.96, 19.67], [0.96, 2.4, 20.13], [0.96, 13.26, 20.47], [2.88, 11.23, 20.94], [0.96, 4.71, 21.02], [0.96, 8.98, 21.94], [2.88, 7.32, 22.08], [2.88, 1.44, 22.4], [2.88, 3.95, 22.73], [2.88, 14.38, 23.06], [0.96, 1.33, 24.07], [0.96, 11.76, 24.4], [0.96, 14.27, 24.72], [0.96, 8.39, 25.05], [2.88, 6.73, 25.18], [2.38, 10.46, 26.0], [1.0, 4.76, 26.03], [2.88, 2.05, 26.87], [2.77, 13.34, 27.21], [0.96, 0.69, 27.8], [2.89, 7.29, 27.63], [0.94, 10.33, 28.12], [1.01, 5.59, 28.32], [2.97, 3.59, 28.78], [0.85, 12.64, 28.7], [0.98, 2.71, 31.25], [1.25, 13.86, 31.72], [3.67, 8.93, 31.02], [3.76, 11.96, 31.65], [0.77, 7.76, 31.45], [6.72, 14.32, 7.07], [4.8, 11.51, 8.38], [4.8, 14.0, 8.64], [4.79, 8.05, 8.78], [6.71, 6.46, 9.14], [6.73, 10.73, 10.08], [4.8, 4.13, 10.15], [6.72, 2.11, 10.64], [6.72, 12.97, 11.04], [4.8, 0.45, 11.42], [6.71, 6.79, 11.6], [4.8, 10.22, 12.16], [4.79, 5.09, 12.42], [6.72, 3.07, 12.89], [4.79, 12.54, 12.99], [4.8, 0.81, 13.93], [6.72, 15.17, 14.07], [6.72, 9.3, 14.39], [6.72, 11.8, 14.72], [6.72, 6.21, 15.04], [4.8, 9.19, 16.06], [4.8, 3.59, 16.39], [4.8, 6.1, 16.71], [4.8, 0.22, 17.03], [6.72, 14.58, 17.17], [6.72, 2.83, 18.1], [4.8, 12.33, 18.18], [6.72, 10.3, 18.65], [6.72, 5.14, 18.98], [4.8, 8.61, 19.44], [6.72, 14.96, 19.67], [4.8, 2.4, 20.13], [4.8, 13.26, 20.47], [6.72, 11.23, 20.94], [4.8, 4.71, 21.02], [4.8, 8.98, 21.94], [6.72, 7.32, 22.08], [6.72, 1.44, 22.4], [6.72, 3.95, 22.73], [6.72, 14.38, 23.06], [4.8, 1.33, 24.07], [4.8, 11.76, 24.4], [4.8, 14.27, 24.72], [4.8, 8.39, 25.05], [6.72, 6.73, 25.18], [6.26, 10.64, 26.04], [4.88, 4.78, 25.87], [6.72, 2.08, 26.89], [6.66, 13.23, 27.01], [4.82, 0.6, 27.68], [6.75, 7.27, 27.63], [4.78, 10.5, 28.15], [4.86, 5.4, 28.24], [6.65, 3.57, 28.85], [4.75, 12.82, 28.73], [3.54, 1.2, 31.16], [6.09, 15.33, 31.65], [5.95, 6.82, 31.04], [6.87, 10.7, 31.45], [3.29, 5.68, 31.52], [1.12, 0.26, 43.41], [6.24, 15.4, 43.41], [7.51, 14.5, 41.48], [7.51, 1.15, 41.44], [1.11, 0.26, 39.38], [6.23, 15.39, 39.39], [7.51, 14.48, 37.35], [7.49, 1.14, 37.36], [1.07, 0.24, 35.29], [6.19, 15.39, 35.34], [7.48, 14.56, 33.34], [7.44, 1.12, 33.27], [3.68, 14.5, 43.41], [1.12, 13.62, 43.41], [2.4, 12.72, 41.48], [2.39, 15.39, 41.44], [3.67, 14.5, 39.38], [1.11, 13.61, 39.39], [2.42, 12.7, 37.33], [2.39, 15.39, 37.36], [3.67, 14.49, 35.26], [1.12, 13.64, 35.36], [2.44, 12.74, 33.36], [2.38, 15.42, 33.28], [6.24, 2.04, 43.41], [3.68, 1.15, 43.41], [4.96, 0.26, 41.48], [4.95, 2.93, 41.44], [6.23, 2.04, 39.38], [3.67, 1.15, 39.39], [4.95, 0.26, 37.36], [4.94, 2.93, 37.36], [6.2, 2.03, 35.26], [3.64, 1.15, 35.36], [4.88, 0.26, 33.35], [4.88, 2.86, 33.24], [1.12, 5.6, 43.41], [6.24, 4.71, 43.41], [7.51, 3.82, 41.48], [7.51, 6.49, 41.44], [1.11, 5.6, 39.38], [6.23, 4.71, 39.39], [7.49, 3.84, 37.34], [7.52, 6.5, 37.32], [1.16, 5.6, 35.22], [6.21, 4.69, 35.29], [7.4, 3.83, 33.35], [7.48, 6.42, 33.27], [3.68, 3.82, 43.41], [1.12, 2.93, 43.41], [2.4, 2.04, 41.48], [2.39, 4.71, 41.44], [3.67, 3.82, 39.38], [1.11, 2.93, 39.39], [2.38, 2.04, 37.36], [2.39, 4.72, 37.33], [3.67, 3.81, 35.28], [1.03, 2.91, 35.32], [2.35, 2.0, 33.44], [2.29, 4.56, 33.25], [6.24, 7.38, 43.41], [3.68, 6.49, 43.41], [4.96, 5.6, 41.48], [4.95, 8.27, 41.44], [6.23, 7.38, 39.38], [3.67, 6.49, 39.39], [4.93, 5.63, 37.33], [4.96, 8.27, 37.32], [6.3, 7.38, 35.24], [3.69, 6.48, 35.22], [4.87, 5.49, 33.25], [5.03, 8.28, 33.24], [1.12, 10.94, 43.41], [6.24, 10.05, 43.41], [7.51, 9.16, 41.48], [7.51, 11.83, 41.44], [1.11, 10.94, 39.38], [6.23, 10.05, 39.39], [7.53, 9.16, 37.32], [7.53, 11.82, 37.33], [1.11, 10.93, 35.22], [6.3, 10.06, 35.23], [7.63, 9.19, 33.06], [7.65, 11.95, 33.25], [3.68, 9.16, 43.41], [1.12, 8.27, 43.41], [2.4, 7.38, 41.48], [2.39, 10.05, 41.44], [3.67, 9.16, 39.38], [1.11, 8.27, 39.39], [2.4, 7.39, 37.31], [2.41, 10.04, 37.32], [3.68, 9.17, 35.22], [1.16, 8.28, 35.21], [2.43, 7.33, 33.1], [2.54, 10.13, 33.21], [6.24, 12.72, 43.41], [3.68, 11.84, 43.41], [4.96, 10.94, 41.48], [4.95, 13.61, 41.44], [6.23, 12.72, 39.38], [3.67, 11.83, 39.39], [4.98, 10.93, 37.31], [4.96, 13.6, 37.35], [6.21, 12.71, 35.2], [3.72, 11.82, 35.3], [5.19, 10.81, 33.08], [4.97, 13.63, 33.25]], "largest_force_eV_per_A": 0.036}, "notes_on_the_results": {"warnings": ["The joined cell has rearranged, moving an atom of S in Sb₂S₃ by 4.2 Å, and another search could end elsewhere.", "The crystals have begun to react or mix, and the values include that. These atoms have lost at least half of their shortest bonds to their own crystal, and are bonded to the other: 2 Sb of Sb₂S₃ (from S to V), 2 S of Sb₂S₃ (from Sb to V) and 2 S of Sb₂S₃ (from Sb to Tc)."]}, "run_times": ["structure search with the learned potential PET-MAD and D3 (228 atoms): 522 s on 16 vCPUs (AMD EPYC).", "r²SCAN+rVV10 potentials and edges of a bulk crystal in our DFT code (20 atoms): 6 s on 16 vCPUs (AMD EPYC).", "HSE06 band edges of a bulk crystal in our DFT code (20 atoms): 18 s on 16 vCPUs (AMD EPYC).", "r²SCAN+rVV10 relaxation of a slab in our DFT code, 3 runs (108 to 228 atoms): 74 to 1,453 s each on 16 vCPUs (Intel Xeon).", "r²SCAN+rVV10 single point of a slab in our DFT code (228 atoms): 336 s on 60 vCPUs (Intel Xeon).", "r²SCAN+rVV10 single point of a slab in our DFT code, 2 runs (108 to 120 atoms): 46 to 212 s each on 16 vCPUs (Intel Xeon)."]}